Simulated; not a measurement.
{"series": "Thermal ALD from Ni(PF3)4 and Si2H6", "what_changes": "the film or its face", "about": "These values are gathered from the members' own records, and the series may have further members that aren't given here. A pair of members is compared in the methods that have both. The methods disagree on it if two put it in opposite orders, each by more than any stated margin, and it's otherwise too close to tell if one is within that margin. Signs are counted likewise. A percentage is null where the mean size is within the margin. Agreement between methods doesn't show that they're right.", "quantities": [{"quantity": "the width of the film's window of self-limited growth up to 400 °C, in K (25 for each temperature in it)", "methods_and_checks": ["Our own mean-field simulations of thermal ALD on one face of the film, every 25 °C from 50 to 650 °C, with rate constants from plane-wave DFT: rev-vdW-DF2's structures and vibrations, and each functional's single points. Doses are 10 Pa of the precursor for 2 s and 100 Pa of each co-reactant for 10 s. optB88-vdW is close kin to rev-vdW-DF2, and RPBE has no dispersion, which can give a molecule a false barrier to landing. The model has only the film's own surface and buries free carbon only where a quantity says so, so it can miss the decomposition that ends a real window. It assumes that by-products never return, so that an uphill cycle can run, that a dose of Si or B limits itself, and that just one layer of a compound film can react in a cycle, and mixes freely. It also assumes that H and a co-reactant's own species don't crowd the precursor's, though in DFT's layers they do. Many windows rest on that, so a note gives rev-vdW-DF2's value with shared crowding where it differs. Each cycle has its own list of steps, whose choice can change a carbon-bearing precursor's growth hundreds of times, and decide whether there is any. A full layer can jam, since a step's products need their whole size in it, which can give a false lack of growth. Growth can be very sensitive to those sizes: making one residue 7% smaller cut one cycle's a hundredfold, and giving fragments that differ only in H their own sizes, in place of one, moved some onsets by over 200 K, in several functionals alike. Growth counts as the film's where it's near its composition, the precursor doesn't go on depositing with its residues, and no one foreign solid stays favoured, with over one atom a nm² of its foreign elements on the face, through all the doses (in unlimited growth, the precursor's) of the last cycle, or of most of the last ones where they swing. One usually is after some dose, so a real film may be impure. Growth doesn't count as self-limited where a longer dose of the precursor, or of a co-reactant with Al or Zn, was found to raise the deposit steeply, to several layers. All four functionals put every checked deposition from a halide, a carbonyl or RuO4 too far uphill, by about half of its enthalpy's mean size, so a lack of growth, or etching, may be false even where they agree. This model missed our pass mark against published processes (70% of each outcome right, and temperatures within 50 K, better than guessing their median and 75% in order). So did an earlier version, whose cases guided its changes. It ran at its own doses, on flat faces, and is fitted to no case, but wasn't built blind to any. Growth counted, self-limited or not, at any temperature that the paper tried, unless one foreign solid stayed favoured. The figures are rev-vdW-DF2's. Its new cases are too few for a pass. Of 6 processes that grew the metal, it grew it in 3, but all of those are just old cases with one more dose. In 6 that grew an oxide or a nitride, it grew no metal, but nothing else either. For 7 precursors, its temperatures of decomposition were a mean 219 K from the published ones (42% of the absolute temperature; +162 K with its sign), or 120 K (23%; +40 K) if their carbon can become graphite, against 85 K for guessing their median. Many of the published ones are only upper bounds, and one is disputed. On the old cases, which are no test of the changes, it grew the metal in 19 of the 24 that did (RPBE in 4, and rev-vdW-DF2 in 2 if every adsorbate crowds every other), and wrongly in 3 of the 11 that didn't. It was off by 78 K (16%; +58 K) in 18 lowest reported temperatures of growth, against 47 K for guessing, and by 267 K (50%; +255 K) in 8 of decomposition, or 126 K (24%; +37 K) with graphite, against 86 K. Temperatures outside 50 to 650 °C count as those ends, and without graphite 9 of the 15 precursors didn't decompose below 650 °C. Most of the processes that grew the metal burn the ligands of Ru, Rh or Ir, and none confirms the model's growth from a chloride, or of a silicide or an aluminide. The model also missed our pass mark on published processes for Co, Cu, Ni, Pt, W and four nitrides, with no silicide or aluminide among them. They were listed beforehand, but the model was then changed after runs on closely related cycles, and a few weren't calculated. In rev-vdW-DF2 it grew the metal in 13 of 15 that did (7 if every adsorbate crowds every other, and 4 in RPBE), though two of those were only a Cu precursor's own decomposition. The count stayed at 13 until more of nitrogen's steps were added, which made it 14, but that came after these results had been seen, so the gain is no test. It grew the metal in just 2 of 12 more that had been set aside as poorer tests. It grew a conducting nitride in 2 of 10 that did, and only from 450 °C. Of 28 that gave an oxide, another nitride or nothing, it wrongly grew the conductor in 11 (4 with that crowding), and nothing in 14. With O₂ or O₃ as the only co-reactant, all 12 processes of Co, Cu, Ni and W really gave oxides, but it gave the metal in 7. It was off by a mean 122 K (23% of the absolute temperature; +89 K with its sign) in 11 lowest reported temperatures of growth, most of all on the nitrides, against 79 K for guessing their median. In 11 temperatures of decomposition, many only bounds and none on Cu or Ni, it was off by 264 K (51%; +264 K), or 135 K (26%; +84 K) with graphite, against 66 K. Those figures count as 650 °C the 2 that didn't grow below that, and the 7 that didn't decompose (1 with graphite)."], "members": [{"member": "NiSi(010)", "rev-vdW-DF2": 0.0, "r²SCAN+rVV10": 0.0, "optB88-vdW": 0.0, "RPBE": 0.0}, {"member": "NiSi(111)", "rev-vdW-DF2": 0.0, "r²SCAN+rVV10": 0.0, "optB88-vdW": 0.0, "RPBE": 0.0}, {"member": "NiSi₂(111)", "rev-vdW-DF2": 0.0, "r²SCAN+rVV10": 0.0, "optB88-vdW": 0.0, "RPBE": 0.0}, {"member": "δ-Ni₂Si(100)", "note": "Any metal from the precursor by itself grows at this compound face's rates, though it would soon cover the face, so such growth may be false. Growth counts as self-limited at 125 °C in optB88-vdW, though it's unlimited at a lower temperature. Only thresholds tell the two apart, so it may still rise in step with the dose. Near or below the simulated amounts of Si*, DFT's layers rebuild the face or react, so their saturation is unsure, and a real face may go on reacting.", "rev-vdW-DF2": 0.0, "r²SCAN+rVV10": 0.0, "optB88-vdW": 0.0, "RPBE": 0.0}], "agreement": {"margin": 25.0, "all methods but RPBE": {"on_each_member's_sign": {"agree": 0, "disagree": 0, "too_close_to_tell": 4}, "on_each_pair's_order": {"agree": 0, "disagree": 0, "too_close_to_tell": 6}}, "all methods": {"on_each_member's_sign": {"agree": 0, "disagree": 0, "too_close_to_tell": 4}, "on_each_pair's_order": {"agree": 0, "disagree": 0, "too_close_to_tell": 6}}, "r²SCAN+rVV10 against rev-vdW-DF2": {"on_each_member's_sign": {"agree": 0, "disagree": 0, "too_close_to_tell": 4}, "on_each_pair's_order": {"agree": 0, "disagree": 0, "too_close_to_tell": 6}, "mean_difference": 0.0, "mean_absolute_difference_as_percent_of_the_mean_size": null, "mean_absolute_difference_in_changes_between_members_as_percent_of_their_mean_size": null}, "optB88-vdW against rev-vdW-DF2": {"on_each_member's_sign": {"agree": 0, "disagree": 0, "too_close_to_tell": 4}, "on_each_pair's_order": {"agree": 0, "disagree": 0, "too_close_to_tell": 6}, "mean_difference": 0.0, "mean_absolute_difference_as_percent_of_the_mean_size": null, "mean_absolute_difference_in_changes_between_members_as_percent_of_their_mean_size": null}, "RPBE against rev-vdW-DF2": {"on_each_member's_sign": {"agree": 0, "disagree": 0, "too_close_to_tell": 4}, "on_each_pair's_order": {"agree": 0, "disagree": 0, "too_close_to_tell": 6}, "mean_difference": 0.0, "mean_absolute_difference_as_percent_of_the_mean_size": null, "mean_absolute_difference_in_changes_between_members_as_percent_of_their_mean_size": null}}}]}